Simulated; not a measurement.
{"formula": "GdLuV2O8", "space_group": "I-4m2", "property": "band gap", "method": {"name": "HSE06, without phonons or spin–orbit coupling", "program": "dft", "known_error": "In our tests on 35 oxides of early transition metals to which it gave over 4 eV, HSE06's gap was always wider than the measured one, mostly an edge of absorption, by 1.0 eV on average."}, "notes": ["HSE06 with spin–orbit coupling isn't set up here for magnets.", "The remaining notes are on the crystal's structure and ground state.", "r²SCAN can choose the wrong magnetic order, or give one to a crystal that really has none."], "caution": "The crystal's structure or ground state is in some doubt; see the notes after the results.", "values": {"band_gap_eV": 4.47, "gap_type": "direct", "valence_top_at": "Γ", "conduction_bottom_at": "Γ", "least_direct_gap_eV": 4.47, "band_gap_with_spin_orbit_eV": null}, "structure": {"cell": {"a": 7.116, "c": 6.276}, "sites": [["Gd", "2a", 0, 0, 0], ["Lu", "2c", 0, 0.5, 0.25], ["V", "2b", 0, 0, 0.5], ["V", "2d", 0, 0.5, 0.75], ["O", "8i", 0.1873, 0, 0.6705], ["O", "8i", 0.3182, 0, 0.0732]], "relaxed_in": "r²SCAN", "starting_structure": "a guess, made by putting other elements into another crystal's structure, and relaxing or resizing it with learned potentials"}, "ground_state": {"method": "r²SCAN", "program": "dft", "energy_above_hull_meV_per_atom": 6, "band_gap_eV": 3.32, "magnetic_order": "ferromagnetic", "kind_of_order_is_decided_in_this_method": false}, "notes_on_the_results": {"notes": ["Both edges belong to the majority spin.", "The remaining notes are on the crystal's structure and ground state.", "The magnetic order is undecided, since the lowest states are too close to rank with confidence."]}, "run_times": {"this_property": ["HSE06 single point (12 atoms, 32 k-points, spin-polarised): 17 s on 16 vCPUs (Intel Xeon)."]}}